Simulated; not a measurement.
{"formula": "RaSrHfSnO6", "space_group": "F-43m", "property": "effective masses", "method": {"name": "r²SCAN without spin–orbit coupling or phonons, as the bare bands' conductivity masses, averaged over each edge's carriers at 300 K", "program": "The DFT code and BoltzTraP2 26.3.1", "known_error": "In our tests against HSE06 with spin–orbit coupling, r²SCAN's mean masses were 8% off for the electrons of 12 semiconductors and 13% off for the holes of nine, which were mostly too light."}, "notes": ["The distance to the next band is the least at one k-point, among the states within 0.1 eV of the edge.", "The remaining notes are on the crystal's structure and ground state.", "Nearly all the compounds of Ra from which the hull is built are copies of like elements' compounds, so a missing competing phase is likelier than usual.", "The gap in r²SCAN is typically 20 to 30% too narrow, by our tests."], "values": {"electron_mass_mₑ": 0.36, "electron_density_of_states_mass_mₑ": 0.35, "effective_density_of_conduction_states_at_300_K_per_cm3": 5.2e+18, "conduction_bottom_at": "Γ", "distance_to_the_next_conduction_band_eV": 0.99, "hole_mass_mₑ": 2.1, "hole_density_of_states_mass_mₑ": 7.0, "effective_density_of_valence_states_at_300_K_per_cm3": 4.7e+20, "valence_top_at": "Γ", "distance_to_the_next_valence_band_eV": 0.0}, "structure": {"cell": {"a": 8.29}, "sites": [["Ra", "4a", 0, 0, 0], ["Sr", "4b", 0.5, 0.5, 0.5], ["Hf", "4c", 0.25, 0.25, 0.25], ["Sn", "4d", 0.75, 0.75, 0.75], ["O", "24g", 0.5006, 0.25, 0.25]], "relaxed_in": "r²SCAN", "starting_structure": "a guess, made by putting other elements into another crystal's structure, with its cell estimated from like compounds, by learned potentials and a fit to DFT's volumes"}, "ground_state": {"method": "r²SCAN", "program": "dft", "energy_above_hull_meV_per_atom": 26, "magnetic_order": "none"}, "notes_on_the_results": {"notes": ["Three bands meet at the valence top, to within 5 meV."]}, "run_times": {"this_property": ["r²SCAN single point with band energies, 4 runs (10 atoms, 4×4×4 k-mesh): from 9 s (bands at 20 k-points) to 31 s (bands at 129 k-points) on 4 vCPUs (Intel Xeon), summing to 85 s.", "r²SCAN single point with band energies, 2 runs (10 atoms, 4×4×4 k-mesh, bands at 320 k-points): 12 to 29 s each on 16 vCPUs.", "BoltzTraP2, band interpolation and Boltzmann transport (10 atoms, 7 bands, 245 irreducible k-points): 11 s on 4 vCPUs (AMD EPYC).", "Together these used 17 vCPU-minutes."]}}